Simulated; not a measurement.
{"film": "amorphous In₂O₃ (in cells of 150 atoms)", "atoms_in_a_cell": {"In": 60, "O": 90}, "method": "Plane-wave PAW calculations in our DFT code, on periodic amorphous cells of 52 to 72 metal atoms, which a learned potential quenched and r²SCAN relaxed. The other methods are single points there, and the nuclei are at rest. DD-PBE0 has 1/ε∞ of exact exchange, and HISS is a double range-separated hybrid. DD-RSH-CAM has Thomas and Fermi's range here, counting any filled outer d shells, which isn't fitted to ε(q) as the published method's is. In the gaps that share is 0.238 and that range 1.28 Å⁻¹, while for ε∞ DD-PBE0's share is 1.11 over r²SCAN's ε∞ of the cell. The structures are from the one k-point (¼, ¼, ¼), and the levels and masses from a 2×2×2 mesh that includes Γ. Permittivities are by perturbation theory, with the field on a shifted 2×2×2 mesh in r²SCAN, and at that one k-point in DD-PBE0, which lowered a hybrid's ε∞ by 1% in a cell of InGaZnO₄. The middle of the smooth cutoff is at 540 eV, or 510 in the hybrids and 570 in TASK, and the ageing's trials were at 330.", "film's_making": "The film is modelled by 6 cubic and periodic cells of 150 atoms, with no surface and no hydrogen of their own. They're fully oxidised (In at +3), so no cation dopes them, and they have no carriers. A learned potential cooled each from a melt, at 30 K/ps from 1,900 to 700 K, at no pressure. 6 more of this film's cells were dropped for beginning to crystallise. r²SCAN relaxed the cells to zero pressure, though a cube keeps a shear stress, mostly of 1 to 2 GPa, and aged them: it put a vacancy (neutral, and +2) or a proton at each O, or a hydride beside each metal atom, relaxed, undid that and relaxed again, and kept forms that were over 0.04 eV lower with no O–O or metal–metal bond. A wider search can still find lower ones. A sputtered or ALD film isn't made so, and its structure may differ.", "definitions": "The gap is from the highest filled level to the lowest empty one. The former is a localised tail state, so it isn't a Tauc gap. An edge's zero is the electrostatic potential within 0.5 Å of the O nuclei, less the free atom's, as a mean. It depends on the PAW datasets, so only changes between films in one method mean anything. Those aren't band offsets, since the zero moves with O's neighbours, as a core level does. The mass is the mean of three at the conduction band's minimum, with no carriers. The ions' part is harmonic and at fixed strain, and one soft mode can raise it greatly, so a film's is its cells' median. A metal atom is bonded to each O within 2.65 Å for In. The number of atoms that a state is spread over is the inverse of the sum of their shares' squares. Bragg strength is the mean of the three largest |⟨exp(ik·r)⟩|², and crystal-like atoms are counted by Steinhardt's q₆, each for the more ordered of the cations and the anions. A cell that passed 0.35 or 25% was dropped.", "known_errors": "The following tests are of the same methods in amorphous In–Ga–Zn oxides, and not in this film. In one cell of InGaZnO₄, Γ alone gave gaps within 0.05 eV (1.1%) of this mesh's in r²SCAN, TASK, HSE06, PBE0, DD-RSH-CAM and G₀W₀, and finer meshes raised r²SCAN's ε∞ by 0.4%. G₀W₀'s gap there, at Γ, was 21% wider from HSE06 than from r²SCAN. Before any ageing, eight cells of InGaZnO₄ that were three times as large had mean gaps at Γ 11 ± 4% narrower in r²SCAN and 7 ± 2% in HSE06 than eight of 168 atoms (with standard errors). So the gap isn't converged in size, probably since a larger cell holds a deeper tail state. In r²SCAN those cells were 1.3 ± 0.8% denser, and their mean bonds 0.1 to 0.2% longer. For ten cells drawn at random across the films, r²SCAN in VASP (at 600 eV, with its own PAW datasets) gave gaps at Γ 1.2 to 2.7% narrower than our DFT code's, and pressures of 0.8 to 1.1 GPa, which our DFT code's stiffnesses turn into 0.8 to 1.2% more volume. With harder datasets, at 750 eV and Γ alone, one of them had −0.6 GPa.", "lab_check": "Measured amorphous oxides with Sn, Si or Mg were compared with the nearest of our films, or with a mean of two. Films with W, Al, Hf or any other added cation weren't checked, nor were any masses, edges or permittivities. Four densities, of In–Si and In–Sn oxides, were 7.2% off in r²SCAN (root mean square), and their changes by 60% of the measured ones, which misses our bars of 5 and 50%. In–Si's three were 5 to 9% too high and In–Sn's 4% too low, but they were measured in different ways. With no bar set, ours were 16 and 21% denser than an ALD Sn–Zn oxide and SnO₂ from solution. The peaks of nine In–O, Sn–O and Zn–O bond lengths were 0.8% off (root mean square), within our bar of 2%. Against six measured gaps of oxides with Sn or Mg, HSE06's were 17 to 45% too narrow (31% on average), which misses our bar of 15%, r²SCAN's 63% and TASK's 36%, while DD-RSH-CAM's were on average 18% too wide. HISS's and DD-PBE0's were 12 and 15% off, either way (root mean squares). No method gave the changes from film to film better than guessing none, though the papers' ways of reading a gap differ by about as much as their films do. A measured gap is an extrapolated onset, which leaves out the tail states that set these.", "cell": 3, "structure_in_r²SCAN": {"cube's_side_Å": 12.5541, "positions_Å": ["In 0.515 9.145 1.115", "In 2.081 7.457 11.067", "In 9.447 11.693 6.695", "In 9.532 10.682 9.700", "In 6.138 11.125 7.604", "In 5.356 6.556 3.188", "In 0.943 4.673 8.065", "In 0.000 10.820 10.934", "In 8.209 6.351 1.415", "In 8.277 1.269 9.479", "In 9.709 9.261 0.601", "In 3.301 10.175 0.830", "In 2.029 1.482 9.607", "In 8.263 0.154 12.532", "In 12.524 10.285 7.162", "In 5.045 1.579 8.176", "In 6.702 9.321 1.755", "In 6.897 2.958 2.671", "In 11.177 7.034 6.183", "In 2.246 12.211 3.257", "In 1.932 6.230 1.553", "In 2.226 5.766 4.982", "In 5.327 1.133 4.879", "In 7.932 8.328 7.767", "In 2.100 2.606 5.727", "In 11.639 1.281 7.970", "In 8.405 12.011 3.628", "In 3.766 3.250 2.562", "In 6.427 10.528 11.256", "In 5.326 2.212 11.624", "In 8.588 8.582 4.439", "In 11.397 4.001 5.730", "In 8.178 7.040 10.735", "In 5.220 10.381 4.323", "In 2.242 9.018 4.349", "In 2.190 8.128 7.932", "In 11.384 5.916 12.531", "In 3.459 10.902 9.777", "In 4.921 7.578 6.067", "In 7.242 4.549 8.574", "In 1.541 0.350 0.063", "In 8.425 3.676 11.789", "In 3.751 5.196 9.163", "In 5.158 0.292 1.690", "In 11.798 0.933 4.930", "In 9.999 3.300 2.454", "In 8.091 5.378 4.696", "In 8.352 2.377 6.158", "In 11.355 10.091 3.924", "In 0.589 2.897 2.341", "In 2.588 12.104 6.645", "In 2.229 3.828 11.753", "In 11.317 12.506 1.577", "In 11.642 6.295 3.200", "In 5.171 4.134 6.082", "In 11.394 2.099 11.611", "In 11.471 8.107 9.591", "In 5.149 5.806 12.547", "In 5.199 8.029 9.662", "In 10.635 4.543 9.511", "O 0.765 0.647 2.122", "O 4.143 6.575 10.856", "O 2.138 3.701 3.926", "O 6.741 0.437 8.386", "O 8.521 3.218 4.141", "O 11.518 6.218 10.414", "O 5.302 2.505 1.252", "O 10.989 12.188 3.628", "O 6.987 7.197 4.563", "O 3.972 5.441 1.819", "O 1.270 10.728 0.073", "O 4.306 4.073 11.546", "O 7.815 10.391 0.389", "O 4.388 10.501 11.669", "O 1.804 6.351 9.038", "O 9.518 10.406 4.949", "O 0.424 9.869 5.141", "O 4.474 8.453 4.093", "O 10.056 5.365 1.944", "O 11.583 10.352 9.062", "O 12.352 8.135 7.599", "O 1.862 10.111 2.579", "O 2.635 7.715 5.977", "O 7.043 5.165 2.781", "O 4.107 12.031 8.112", "O 1.341 0.682 5.025", "O 5.266 3.262 4.075", "O 4.319 6.981 8.008", "O 8.619 8.291 2.240", "O 9.896 0.140 8.624", "O 0.101 5.749 5.193", "O 8.482 0.425 5.452", "O 12.066 7.386 1.321", "O 11.648 2.841 3.883", "O 10.885 8.011 4.186", "O 6.176 0.326 12.377", "O 0.352 8.665 11.011", "O 3.213 12.332 1.111", "O 10.579 4.094 11.771", "O 10.143 5.448 4.875", "O 4.085 1.503 10.068", "O 6.196 9.084 6.693", "O 8.697 5.063 10.015", "O 11.624 2.678 9.527", "O 6.231 2.267 6.391", "O 2.186 3.703 9.510", "O 3.699 1.519 6.430", "O 8.021 11.794 10.619", "O 11.530 12.049 6.546", "O 9.351 8.401 9.459", "O 9.493 7.243 12.391", "O 2.291 2.963 1.128", "O 8.294 10.448 7.897", "O 1.146 0.689 7.943", "O 3.059 8.827 9.736", "O 2.450 8.140 0.559", "O 11.423 5.222 7.639", "O 1.394 5.695 12.106", "O 5.781 11.812 5.657", "O 6.966 2.812 10.482", "O 0.230 4.952 1.988", "O 9.198 7.694 6.324", "O 1.968 10.289 7.665", "O 4.473 5.801 4.968", "O 11.345 2.203 1.242", "O 6.960 6.803 8.906", "O 9.293 1.628 11.355", "O 3.860 1.029 3.360", "O 1.745 7.115 3.409", "O 5.190 3.941 8.286", "O 0.393 3.045 6.816", "O 6.627 8.374 11.224", "O 6.694 0.755 3.149", "O 3.169 11.002 4.843", "O 7.162 4.836 6.447", "O 5.027 10.618 2.115", "O 7.238 10.184 3.628", "O 1.817 12.066 10.485", "O 8.356 2.884 1.193", "O 9.213 12.479 1.740", "O 11.283 10.186 1.781", "O 7.224 5.454 12.273", "O 1.090 2.080 11.450", "O 8.627 2.972 8.165", "O 2.739 4.517 6.682", "O 10.524 10.194 11.507", "O 10.550 2.106 6.284", "O 11.920 0.066 12.076", "O 5.593 10.091 9.326", "O 5.992 7.393 1.369"], "greatest_shear_stress_from_being_held_cubic_GPa": 1.2}, "network_in_r²SCAN": {"percent_of_atoms_by_their_number_of_bonds": {"In": {"5": 40, "6": 58, "7": 2}, "O": {"3": 26, "4": 74}}, "bonds'_quartiles_Å": {"In–O": [2.119, 2.17, 2.23]}, "percent_of_linked_polyhedra_that_share": {"a corner": 71, "an edge": 27, "a face": 2}, "radius_of_a_cell's_widest_void_to_the_nuclei_Å": 2.3, "Bragg_strength": 0.32, "percent_of_crystal-like_atoms": 3, "mean_Bader_charges_e": {"In": 1.93, "O": -1.29}}, "edge_states_in_HSE06": {"highest_filled": {"atoms_that_it_is_spread_over": 26, "percent_on": {"In": 6, "O": 94}}, "lowest_empty": {"atoms_that_it_is_spread_over": 142, "percent_on": {"In": 48, "O": 52}}}, "warnings_on_these_values": ["permittivities: soft_polar_mode", "DD-PBE0's ε∞: coarse_field_mesh"], "values": {"gap, in eV": {"r²SCAN": 1.03, "TASK": 1.92, "HSE06": 1.97, "HISS": 2.91, "DD-PBE0": 2.54, "DD-RSH-CAM": 3.24}, "valence edge against a reference at the O atoms, in eV": {"r²SCAN": -10.54, "TASK": -11.1, "HSE06": -11.25, "HISS": -12.3, "DD-PBE0": -11.58, "DD-RSH-CAM": -12.31}, "conduction edge against a reference at the O atoms, in eV": {"r²SCAN": -9.52, "TASK": -9.18, "HSE06": -9.29, "HISS": -9.39, "DD-PBE0": -9.04, "DD-RSH-CAM": -9.07}, "electron's effective mass, in m₀": {"r²SCAN": 0.175, "TASK": 0.223, "HSE06": 0.2}, "optical permittivity ε∞": {"r²SCAN": 4.65, "DD-PBE0": 4.19}, "ions' part of the static permittivity": {"r²SCAN": 14.2}, "density, in g/cm³": {"r²SCAN": 6.99}, "mean In–O bond, in Å": {"r²SCAN": 2.188}, "mean number of bonds of In": {"r²SCAN": 5.62}, "mean number of bonds of O": {"r²SCAN": 3.74}}, "ageing_in_r²SCAN": {"trials": 445, "distinct_lower_forms_found,_summed_over_their_rounds": 2, "lower_forms_taken": 1, "each_cell's_fall_in_energy_eV": [0.15], "like_trials_afterwards_at_random_sites": 24, "falls_of_over_0.04_eV_in_those": []}, "note_on_the_runs": "A run of the ageing, or of its test, holds up to about 50 relaxations, of which only the longest gives the steps and atoms below. A figure in a warning there is one run's.", "run_times": ["anneals by molecular dynamics, and relaxations with a learned potential, and not DFT, 3 runs (150 atoms): 84 to 681 s each on one shared H100.", "r²SCAN relaxation of the atoms and the volume, in our DFT code, 2 runs (150 atoms): 44 to 115 s each on 16 vCPUs (AMD EPYC 9755, Intel Xeon).", "rough r²SCAN relaxations that age the cell, in our DFT code, 149 runs (149 to 151 atoms): 103 to 893 s each on 8 vCPUs (AMD EPYC, AMD EPYC 9755, Intel Xeon).", "r²SCAN relaxations of the ageing's lower forms, in our DFT code (150 atoms): 67 s on 16 vCPUs (AMD EPYC).", "permittivities by perturbation theory, in r²SCAN and then DD-PBE0, in our DFT code (150 atoms): 65 s on one H100.", "single points in r²SCAN, TASK, HSE06, HISS, DD-PBE0, DD-RSH-CAM, with the search for lower states, in our DFT code (150 atoms): 139 s on one H100.", "effective masses by perturbation theory, in r²SCAN, TASK and HSE06, in our DFT code (150 atoms): 19 s on one H100.", "r²SCAN relaxations that test the cell's ageing, in our DFT code (150 atoms): 2,060 s on 16 vCPUs (AMD EPYC)."]}